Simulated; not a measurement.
{"series": "Adsorption of SiH4 on H-ended Si", "what_changes": "the face", "about": "These values are gathered from the members' own records, and the series may have further members that aren't given here. A pair of members is compared in the methods that have both. The methods disagree on it if two put it in opposite orders, each by more than any stated margin, and it's otherwise too close to tell if one is within that margin. Signs are counted likewise. A percentage is null where the mean size is within the margin. Agreement between methods doesn't show that they're right.", "quantities": [{"quantity": "adsorption energy, in eV", "methods_and_checks": ["Plane-wave PAW DFT, with one adsorbate in a periodic slab's cell. A learned potential proposed the poses, r²SCAN+rVV10 relaxed the best, and the other functionals took its lowest structure, which they relaxed again on metals and left as it was elsewhere, so another form may be lower in them. Each value is for the lowest structure found in which the adsorbate stays whole, counted from the clean slab and the free adsorbate, and is negative for binding. A member that reacted in every start, or in effect in its lowest structure, is missing. Reactions weren't searched for and no barrier was calculated, so a member with no remark on a lower product may be only metastable too. Members can also differ in their cell, as each one's coverage shows, and unlike surfaces in their slab's thickness and in how fully they're ended."], "members": [{"member": "Si(100)-(2×1), with one H on each dimer atom", "note": "0.8 per nm²; no bond to the surface; its class is unchecked against measurements", "r²SCAN+rVV10": -0.19, "rev-vdW-DF2": -0.2, "RPBE-D3": -0.18, "HSE06-D3": -0.3, "ωB97M-V": -0.27}, {"member": "Si(110), with one H on each top Si atom", "note": "0.8 per nm²; no bond to the surface; its class is unchecked against measurements", "r²SCAN+rVV10": -0.15, "rev-vdW-DF2": -0.16, "RPBE-D3": -0.15, "HSE06-D3": -0.21, "ωB97M-V": -0.19}, {"member": "Si(111), with one H on each top Si atom", "note": "0.9 per nm²; no bond to the surface; its class is unchecked against measurements", "r²SCAN+rVV10": -0.12, "rev-vdW-DF2": -0.14, "RPBE-D3": -0.14, "HSE06-D3": -0.21, "ωB97M-V": -0.17}], "agreement": {"margin": 0.05, "all methods": {"on_each_member's_sign": {"agree": 3, "disagree": 0}, "on_each_pair's_order": {"agree": 0, "disagree": 0, "too_close_to_tell": 3}}, "rev-vdW-DF2 against r²SCAN+rVV10": {"on_each_member's_sign": {"agree": 3, "disagree": 0}, "on_each_pair's_order": {"agree": 1, "disagree": 0, "too_close_to_tell": 2}, "mean_difference": -0.0133, "mean_absolute_difference_as_percent_of_the_mean_size": 8.7, "mean_absolute_difference_in_changes_between_members_as_percent_of_their_mean_size": null}, "RPBE-D3 against r²SCAN+rVV10": {"on_each_member's_sign": {"agree": 3, "disagree": 0}, "on_each_pair's_order": {"agree": 0, "disagree": 0, "too_close_to_tell": 3}, "mean_difference": -0.00333, "mean_absolute_difference_as_percent_of_the_mean_size": 6.5, "mean_absolute_difference_in_changes_between_members_as_percent_of_their_mean_size": null}, "HSE06-D3 against r²SCAN+rVV10": {"on_each_member's_sign": {"agree": 3, "disagree": 0}, "on_each_pair's_order": {"agree": 1, "disagree": 0, "too_close_to_tell": 2}, "mean_difference": -0.0867, "mean_absolute_difference_as_percent_of_the_mean_size": 56.5, "mean_absolute_difference_in_changes_between_members_as_percent_of_their_mean_size": null}, "ωB97M-V against r²SCAN+rVV10": {"on_each_member's_sign": {"agree": 3, "disagree": 0}, "on_each_pair's_order": {"agree": 1, "disagree": 0, "too_close_to_tell": 2}, "mean_difference": -0.0567, "mean_absolute_difference_as_percent_of_the_mean_size": 37.0, "mean_absolute_difference_in_changes_between_members_as_percent_of_their_mean_size": null}}}]}